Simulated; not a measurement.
{"formula": "Y3Rh4In", "space_group": "R-3m", "property": "Bader charges", "method": {"name": "r²SCAN, with Bader's analysis of the density", "program": "our DFT code", "known_error": "In our tests on over 100 crystals, our DFT code's and VASP's mean charges of an element differed by 0.01 e in the median, and by about 0.3 e at most, in perchlorates, where our DFT code's match a calculation with all the electrons."}, "notes": ["Sites are numbered by element in the order of the structure's list, and are given only where an element's atoms differ by 0.05 e or more.", "A Bader charge is not an oxidation state: in a salt it's usually smaller, and in an alloy it also counts how the atoms share the space.", "Our own script averages the atoms' charges, and gives any maximum of the density on a bond between two like atoms of a non-metal or metalloid to those atoms.", "Electrons between the atoms, as in an electride, count as an atom's unless the density has a maximum there."], "caution": "The crystal's structure or ground state is in some doubt; see the notes after the results.", "values": {"mean_charges_e": {"Y": 1.62, "Rh": -1.29, "In": 0.3}, "charges_of_unlike_sites_e": {"Rh1": -1.2, "Rh2": -1.38}, "mean_basin_volumes_Å3": {"Y": 14.0, "Rh": 22.9, "In": 18.1}}, "structure": {"cell": {"a": 4.755, "c": 23.229}, "sites": [["Y", "3a", 0, 0, 0], ["Y", "6c", 0, 0, 0.2449], ["Rh", "6c", 0, 0, 0.124], ["Rh", "6c", 0, 0, 0.3761], ["In", "3b", 0, 0, 0.5]], "relaxed_in": "r²SCAN", "starting_structure": "a guess, made by putting other elements into another crystal's structure, and relaxing or resizing it with learned potentials"}, "ground_state": {"method": "r²SCAN", "program": "our DFT code", "energy_above_hull_meV_per_atom": 17, "magnetic_order": "none"}, "notes_on_the_results": {"notes": ["The remaining notes are on the crystal's structure and ground state.", "Learned potentials relaxed some other structures of this formula and put them higher, and DFT didn't calculate them, so one may still be lower."]}, "run_times": {"this_property": ["Our DFT code, r²SCAN single point with Bader charges (8 atoms, 784 k-points): 23 s on 4 vCPUs (AMD EPYC)."]}}